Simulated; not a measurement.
{"material": "P2₁2₁2₁ Rb₂Se₅(001) on Pca2₁ HfO₂(100)", "family": "junctions of semiconductors and insulators", "design": {"substrate": "HfO2 Pca2_1", "film": "Rb2Se5", "fit": 1}, "method": "Our DFT code. r²SCAN+rVV10 with PAW at 480 eV and a dipole correction, on two stoichiometric slabs that meet at one interface, in vacuum. A metal's slab is about 12 Å thick, and another's about 18 to 22 Å, or less in the densest crystals. The learned potential PET-MAD, with D3, thins the strained film, relaxes each slab's far face, and searches the placings of a few stored endings. It moves a magnetic metal, and some other magnets, only as a whole, and those thin as a usual metal does. For up to three pairs of endings, DFT then relaxes up to 6 Å on each side of the interface, with the rest of the film rigid, and the same atoms of each slab alone. The values are those of the pair with the highest work of separation less the cost of its two cuts, which is the potential's less what the bare slabs gain in DFT. Band edges are the unstrained bulk crystals' in HSE06, plus spin–orbit shifts from r²SCAN in VASP where an element is as heavy as Cu (in a magnet, only with Se, Br, Te or I). They are lined up by the atoms' potentials in each slab's middle, and followed to the interface along any field there. Where a metal's carriers enter r²SCAN's own bands, they are read just behind the relaxed atoms. The crystals were relaxed once beforehand in VASP's r²SCAN+rVV10, and PET-MAD ranked their faces.", "check_against_measurements": {"summary": "The valence offsets were compared with published measurements on 103 pairs, whatever face was measured, and the conduction offsets on 40, many of them derived from measured gaps. They were 0.91 and 0.93 eV off (root mean square). Half of the valence offsets were within 0.38 eV, but 19 missed by over 1 eV, and the worst by 3.9 eV. Sorted afterwards, those with a face that is said to be made neutral by a partly filled plane, or with a warning of a field, did no better than predicting no change, and those with a gap of over 6 eV were about 1.2 eV off. The work and the dipole are unchecked. About a fifth of the library was added after this comparison: most of its magnets, ordered alloys and semimetals, every crystal of over 24 atoms, and those with Pr, Nd or a noble gas.", "properties": {"valence offset": {"bar": "missed, with a mean error in a change of 0.92 eV, against a bar of 0.35 and 1.76 for predicting no change", "least_change_taken_as_resolved": "0.95 eV"}, "conduction offset": {"bar": "missed, with a mean error in a change of 0.70 eV, against a bar of 0.35 and 1.42 for predicting no change", "least_change_taken_as_resolved": "0.95 eV"}}}, "no_result": "The band edges of bulk Rb₂Se₅ couldn't be calculated, so no DFT was run on the interface. The electrons did not reach self-consistency.", "run_times": ["structure search with the learned potential PET-MAD and D3 (126 atoms): 245 s on 16 vCPUs (Intel Xeon).", "r²SCAN+rVV10 potentials and edges of a bulk crystal in our DFT code, 2 runs (12 to 28 atoms): 10 to 22 s each on 16 vCPUs (AMD EPYC, Intel Xeon).", "HSE06 band edges of a bulk crystal in our DFT code (12 atoms): 11 s on 16 vCPUs (AMD EPYC).", "HSE06 band edges of a bulk crystal in our DFT code (28 atoms): 33 s on 60 vCPUs (AMD EPYC)."]}